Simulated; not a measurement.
{"interface": "coincidence interface of Cu(111) with Mo(110)", "series": ["Clean interfaces of Cu(111) with liners and caps", "Clean interfaces of conductors with Mo(110)"], "method": "Plane-wave PAW r²SCAN in our DFT code, at 0 K, with a smooth cutoff centred on 450 eV. The cell is a superlattice of 184 atoms and 111 Å², with no vacuum. The wire, Cu, has its own lattice, and its partner is strained to fit. The atoms and the period were relaxed with 3×2 k-points in the plane and 0.25 eV of Gaussian smearing. The works are from single points with 5×4 k-points and 0.2 eV, extrapolated to no smearing, each with a search for lower electronic states, magnetic ones included. The superlattice's k-points are staggered along z on purpose, for which our DFT code can warn of an asymmetric mesh. A parted cell has 13 Å of vacuum and a dipole correction, and was shaken and relaxed, with the atoms at the superlattice's second interface held. No reconstruction of a bare face was searched for. r²SCAN+rVV10, PBEsol and RPBE are single points on those structures, scaled to their own volumes of Cu.", "search": "The learned potentials PET-MAD-XS and PET-MAD proposed forms of a slab, in two independent searches. They made 50 relaxations and 96 short anneals, over translations of one crystal and over the number of Cu atoms at the interface. DFT's low forms then had 20 anneals of 20 ps on another learned potential. The orientation and the partner's termination were chosen, and not searched. The interface was kept sharp, so mixing and reaction weren't tried. r²SCAN relaxed 15 of the forms. The lowest (on the finer mesh, where several were close), or a more symmetric one within 0.03 eV of it, was closed into the superlattice, whose second interface is as cut. That was relaxed again when shaken, and with the potential's likeliest vacancies and extra Cu atoms. Nothing there was over 0.05 eV lower.", "known_errors": "On the same structures of nine interfaces with small repeats and no magnetic metal, two of them with compound wires, VASP's r²SCAN (with rVV10 for one), on other k-points, gave works of separation within 0.05 J/m², and within 1.4%, of our DFT code's. In 12 interfaces with elemental wires that were drawn at random, and in five on SiO2, further anneals of twice the length, from another seed, found no form over 0.05 eV lower. No conductor's thickness was tested. A real liner is often amorphous, off its formula, oxidised or mixed with the wire, and a small cell has no widely spaced misfit dislocations.", "lab_check": "This sort missed its lab check, of works of adhesion. Differences between pairs were off by 1.35 J/m², or 143% of their measured size. Ours was the weakest of the one to three interfaces that we calculated for a pair. Those are at 0 K, and their bare faces can be far more reactive than real ones, while most measurements were made hot.", "works": {"about": "The work of adhesion parts the two materials, and leaves a perfect face of Cu. It's also the work of separation. The last work parts the wire itself, and leaves its 20 nearest atoms in the cell on the partner, in the nearest minimum.", "work_of_adhesion_J_m2": {"r²SCAN": 3.59, "r²SCAN+rVV10": 4.22, "PBEsol": 3.83, "RPBE": 2.85}, "work_of_parting_within_the_wire_J_m2": {"r²SCAN": 3.09, "r²SCAN+rVV10": 3.72, "PBEsol": 3.23, "RPBE": 2.17}, "weaker_cut_by_the_works_of_separation_and_of_parting": {"within the wire": ["r²SCAN", "r²SCAN+rVV10", "PBEsol", "RPBE"]}}, "r²SCAN": {"surface_cells_of_wire_and_partner": [10, 8], "angle_between_their_shortest_lattice_vectors_deg": 5.3, "wire_strain_percent": 0, "partner_principal_strains_percent": [0.3, -1.7], "wire_thickness_A": 12.6, "partner_thickness_A": 9.0, "wire_atoms_in_a_full_layer": 20, "wire_atoms_added_at_the_interface": 0, "wires_outer_layers": [{"atoms": 20, "spacing_from_the_partners_first_layer_A": 2.26}], "pairs_across_the_interface": {"Cu-Mo": {"shortest_A": 2.63, "within_3.43_A": {"pairs_per_nm2": 54.2, "mean_A": 2.83}}}, "layers": {"the wire's first layer": {"Cu": {"atoms": 20, "bader_charge_e": -0.12, "range_of_heights_A": 0.12}}, "the partner's first layer": {"Mo": {"atoms": 16, "bader_charge_e": 0.14, "range_of_heights_A": 0.04}}, "the wire's middle": {"Cu": {"atoms": 40, "bader_charge_e": 0.0}}, "the partner's middle": {"Mo": {"atoms": 32, "bader_charge_e": 0.02}}}, "work_functions_of_the_bare_faces_eV": {"wire": 4.85, "partner, as strained": 4.63}, "with_more_or_fewer_of_the_wires_atoms": {"about": "These are on the relaxations' mesh, with atoms taken from or given to bulk Cu. The search's slabs have only about 8 Å of the wire, with a free face, and could slide and rebuild. The defects began in the wire's first two layers, and were relaxed with the period and the second interface held, so the two can differ.", "lowest_formation_energy_found_in_the_superlattice_eV": {"vacancy": 0.99, "extra atom": 2.62}, "lowest_slab_found_by_atoms_added_eV": {"-5": 2.29, "-4": 1.3, "-3": 1.66, "-2": 1.56, "-1": 0.98, "0": 0.0, "+1": 2.58}}}, "structure": {"about": "The superlattice's repeat, relaxed in r²SCAN, in Å. The interface is at z = 10.78, with the wire below it, and x is the wire's [-101].", "cell": [[0.0, 4.379, 0.0], [-12.641, 0.0, 0.0], [0.0, 0.836, 21.565]], "atoms": ["Cu -11.056 3.923 1.329", "Cu -12.327 1.749 1.346", "Cu -9.785 1.749 1.346", "Cu -0.962 3.983 1.377", "Cu -8.509 3.983 1.377", "Cu -4.735 1.900 1.390", "Cu -3.490 4.077 1.400", "Cu -5.981 4.077 1.400", "Cu -2.234 1.849 1.402", "Cu -7.237 1.849 1.402", "Cu -11.056 1.065 3.398", "Cu -12.320 3.261 3.405", "Cu -9.792 3.261 3.405", "Cu -8.524 1.090 3.429", "Cu -0.947 1.090 3.429", "Cu -7.256 3.303 3.458", "Cu -2.215 3.303 3.458", "Cu -5.993 1.128 3.474", "Cu -3.478 1.128 3.474", "Cu -4.735 3.322 3.477", "Cu -11.056 2.537 5.467", "Cu -12.313 0.352 5.470", "Cu -9.798 0.352 5.470", "Cu -0.936 2.557 5.486", "Cu -8.535 2.557 5.486", "Cu -7.267 0.390 5.515", "Cu -2.204 0.390 5.515", "Cu -5.999 2.598 5.539", "Cu -3.472 2.598 5.539", "Cu -4.735 0.416 5.546", "Cu -0.917 4.010 7.542", "Cu -8.554 4.010 7.542", "Cu -12.301 1.782 7.544", "Cu -9.810 1.782 7.544", "Cu -11.056 3.959 7.554", "Cu -2.189 1.876 7.567", "Cu -7.282 1.876 7.567", "Cu -6.006 4.111 7.598", "Cu -3.465 4.111 7.598", "Cu -4.735 1.936 7.615", "Cu -0.947 1.079 9.602", "Cu -8.524 1.079 9.602", "Cu -2.197 3.430 9.621", "Cu -7.274 3.430 9.621", "Cu -12.331 3.144 9.646", "Cu -9.780 3.144 9.646", "Cu -11.056 0.907 9.676", "Cu -3.454 1.374 9.689", "Cu -6.016 1.374 9.689", "Cu -4.735 3.617 9.722", "Mo -7.896 2.251 11.900", "Mo -1.574 2.251 11.900", "Mo -9.477 4.485 11.903", "Mo -12.635 4.485 11.903", "Mo -11.056 2.313 11.912", "Mo -6.315 4.399 11.926", "Mo -3.156 4.399 11.926", "Mo -4.735 2.194 11.940", "Mo -11.056 4.474 14.128", "Mo -12.637 2.274 14.129", "Mo -9.475 2.274 14.129", "Mo -7.896 4.441 14.134", "Mo -1.575 4.441 14.134", "Mo -6.317 2.229 14.145", "Mo -3.154 2.229 14.145", "Mo -4.735 4.409 14.149", "Mo -11.056 2.287 16.359", "Mo -12.637 4.467 16.364", "Mo -9.474 4.467 16.364", "Mo -1.575 2.255 16.375", "Mo -7.895 2.255 16.375", "Mo -6.316 4.421 16.380", "Mo -4.735 2.221 16.380", "Mo -3.154 4.421 16.380", "Mo -11.056 4.502 18.569", "Mo -12.635 2.297 18.583", "Mo -9.477 2.297 18.583", "Mo -4.735 4.381 18.596", "Mo -3.156 2.210 18.606", "Mo -6.315 2.210 18.606", "Mo -1.576 4.444 18.608", "Mo -7.895 4.444 18.608", "Cu -11.056 3.079 20.787", "Cu -12.337 0.943 20.820", "Cu -9.775 0.943 20.820", "Cu -4.735 1.408 20.832", "Cu -3.460 3.550 20.863", "Cu -6.010 3.550 20.863", "Cu -0.954 3.266 20.888", "Cu -8.517 3.266 20.888", "Cu -2.204 1.236 20.907", "Cu -7.267 1.236 20.907"]}, "run_times": ["search for the interface's forms with the learned potentials PET-MAD-XS and PET-MAD, 2 runs (144 atoms): 837 to 940 s each on 16 vCPUs (AMD EPYC).", "r²SCAN relaxation of a bulk crystal, in our DFT code, 2 runs (2 to 4 atoms): 8 s each on 8 vCPUs (AMD EPYC).", "r²SCAN relaxation, in our DFT code, 23 runs (139 to 185 atoms): 10 to 33 s each on one H200.", "r²SCAN relaxation, in our DFT code, 2 runs (142 to 143 atoms): 18 to 20 s each on one H100.", "anneals by molecular dynamics, and relaxations with a learned potential, and not DFT, 5 runs (140 to 144 atoms): 343 to 407 s each on one shared H100.", "r²SCAN single point, in our DFT code, 4 runs (144 to 184 atoms): 12 to 124 s each on one H200.", "search for the second interface's translation with the learned potential PET-MAD (184 atoms): 83 s on 8 vCPUs (AMD EPYC).", "search for vacancies and extra atoms with the learned potential PET-MAD (184 atoms): 171 s on 16 vCPUs (AMD EPYC).", "r²SCAN single point, in our DFT code (184 atoms): 100 s on one H100.", "r²SCAN+rVV10 relaxation of a bulk crystal, in our DFT code (4 atoms): 9 s on 8 vCPUs (AMD EPYC).", "r²SCAN+rVV10 single point, in our DFT code, 2 runs (184 atoms): 92 to 123 s each on one H200.", "PBEsol relaxation of a bulk crystal, in our DFT code (4 atoms): 7 s on 8 vCPUs (AMD EPYC).", "PBEsol single point, in our DFT code, 3 runs (184 atoms): 39 to 66 s each on one H100.", "RPBE relaxation of a bulk crystal, in our DFT code (4 atoms): 9 s on 8 vCPUs (AMD EPYC).", "RPBE single point, in our DFT code, 3 runs (184 atoms): 45 to 76 s each on one H200.", "r²SCAN+rVV10 single point, in our DFT code (184 atoms): 168 s on one H100."]}